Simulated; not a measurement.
{"series": "Pairs of Ti on a site of Hf with a defect between the sites in monoclinic HfO2, at the charge +1", "what_changes": "the partner", "about": "These values are gathered from the members' own records, and the series may have further members that aren't given here. A pair of members is compared in the methods that have both. The methods disagree on it if two put it in opposite orders, each by more than any stated margin, and it's otherwise too close to tell if one is within that margin. Signs are counted likewise. A percentage is null where the mean size is within the margin. Agreement between methods doesn't show that they're right.", "quantities": [{"quantity": "the relaxation volume with the Fermi level tied to the conduction band's edge, in Å³", "methods_and_checks": ["Plane-wave PAW DFT, from supercells' stresses, with each method on its own lattice. Against measurements, and as a share of their mean size, HSE06 missed the volumes of 12 dopants in Si, Ge, GaAs and diamond by 20% on average, the pressure shifts of 16 levels in Si, Ge, GaAs and InP by 19%, and the traceless dipoles of 6 defects in Si and diamond by 26%, with every clear sign right. Most of those levels' shifts are largely the band's own. No other host was checked, and so no oxide or nitride."], "members": [{"member": "an interstitial H", "HSE06": -3.1, "DD-r²SCAN": -2.4, "r²SCAN": -2.3}, {"member": "an interstitial Li", "HSE06": -1.5, "DD-r²SCAN": -0.9, "r²SCAN": -1.4}, {"member": "an interstitial N", "HSE06": -3.1, "DD-r²SCAN": -2.7, "r²SCAN": -2.2}, {"member": "an interstitial O", "HSE06": 1.7, "DD-r²SCAN": 3.6, "r²SCAN": 3.4}], "agreement": {"margin": 0.7, "all methods": {"on_each_member's_sign": {"agree": 4, "disagree": 0}, "on_each_pair's_order": {"agree": 5, "disagree": 0, "too_close_to_tell": 1}}, "DD-r²SCAN against HSE06": {"on_each_member's_sign": {"agree": 4, "disagree": 0}, "on_each_pair's_order": {"agree": 5, "disagree": 0, "too_close_to_tell": 1}, "mean_difference": 0.9, "mean_absolute_difference_as_percent_of_the_mean_size": 38.3, "mean_absolute_difference_in_changes_between_members_as_percent_of_their_mean_size": 28.8}, "r²SCAN against HSE06": {"on_each_member's_sign": {"agree": 4, "disagree": 0}, "on_each_pair's_order": {"agree": 5, "disagree": 0, "too_close_to_tell": 1}, "mean_difference": 0.875, "mean_absolute_difference_as_percent_of_the_mean_size": 37.2, "mean_absolute_difference_in_changes_between_members_as_percent_of_their_mean_size": 30.6}}}]}